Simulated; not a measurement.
{"series": "Ni at the Σ3 (111)[1-10] symmetric tilt boundary of fcc metals", "what_changes": "the host", "about": "These values are gathered from the members' own records, and the series may have further members that aren't given here. A pair of members is compared in the methods that have both. The methods disagree on it if two put it in opposite orders, each by more than any stated margin, and it's otherwise too close to tell if one is within that margin. Signs are counted likewise. A percentage is null where the mean size is within the margin. Agreement between methods doesn't show that they're right.", "quantities": [{"quantity": "segregation energy, in eV: the guest's lowest form at the boundary less its lowest in the bulk, so negative where it's bound", "methods_and_checks": ["r²SCAN relaxations, from a learned potential's search, with the other methods as single points on those structures, scaled to their own lattices. They're at 0 K, with one guest in a small periodic cell. In our tests on 14 cases in metals, twice the area moved the lowest segregation energy by 0.04 eV on average (6% of the mean size, and at most 0.20 eV), and the change in the work of separation by 0.05 eV on average (5% of the mean size, and at most 0.39 eV). Harder searches on other potentials found a form over 0.05 eV lower, in the bulk or at the boundary, in none of 40 random cases, and on the faces in 1 of 40. This sort missed its lab check, of segregation energies in metals. Differences between guests' enthalpies in one metal were off by 0.43 eV, or 139% of their measured size. The median of three of our higher-energy boundaries stood for a polycrystal. Ours is the lowest site's energy at 0 K, while a measurement is made hot, and averages over many sites."], "members": [{"member": "Al", "note": "In our tests transition metals in aluminium still felt their images in cells of this size, so the values may be off by about 0.1 eV, which can be all of a weak binding.", "r²SCAN": 0.0, "PBEsol": -0.01, "RPBE": 0.0}, {"member": "Cu", "r²SCAN": 0.01, "PBEsol": 0.01, "RPBE": 0.01}, {"member": "Rh", "r²SCAN": -0.05, "PBEsol": -0.03, "RPBE": -0.03}], "agreement": {"margin": 0.05, "all methods": {"on_each_member's_sign": {"agree": 0, "disagree": 0, "too_close_to_tell": 3}, "on_each_pair's_order": {"agree": 0, "disagree": 0, "too_close_to_tell": 3}}, "PBEsol against r²SCAN": {"on_each_member's_sign": {"agree": 0, "disagree": 0, "too_close_to_tell": 3}, "on_each_pair's_order": {"agree": 0, "disagree": 0, "too_close_to_tell": 3}, "mean_difference": 0.00333, "mean_absolute_difference_as_percent_of_the_mean_size": null, "mean_absolute_difference_in_changes_between_members_as_percent_of_their_mean_size": null}, "RPBE against r²SCAN": {"on_each_member's_sign": {"agree": 0, "disagree": 0, "too_close_to_tell": 3}, "on_each_pair's_order": {"agree": 0, "disagree": 0, "too_close_to_tell": 3}, "mean_difference": 0.00667, "mean_absolute_difference_as_percent_of_the_mean_size": null, "mean_absolute_difference_in_changes_between_members_as_percent_of_their_mean_size": null}}}, {"quantity": "change in the ideal work of separation, in eV for each guest, when the boundary is parted into two free faces, with the guest in its lowest form on or just under either face", "methods_and_checks": ["r²SCAN relaxations, from a learned potential's search, with the other methods as single points on those structures, scaled to their own lattices. They're at 0 K, with one guest in a small periodic cell. In our tests on 14 cases in metals, twice the area moved the lowest segregation energy by 0.04 eV on average (6% of the mean size, and at most 0.20 eV), and the change in the work of separation by 0.05 eV on average (5% of the mean size, and at most 0.39 eV). Harder searches on other potentials found a form over 0.05 eV lower, in the bulk or at the boundary, in none of 40 random cases, and on the faces in 1 of 40. This sort passed its lab check, of the sign of a guest's effect on cohesion in metals. Most of those measurements are loose, and the size of the change is unchecked."], "members": [{"member": "Al", "note": "In our tests transition metals in aluminium still felt their images in cells of this size, so the values may be off by about 0.1 eV, which can be all of a weak binding.", "r²SCAN": 0.06, "PBEsol": 0.04, "RPBE": 0.02}, {"member": "Cu", "r²SCAN": 0.02, "PBEsol": 0.02, "RPBE": 0.02}, {"member": "Rh", "note": "In r²SCAN, on the faces, the cell without the guest is magnetic, which may be an artefact.", "r²SCAN": -0.18, "PBEsol": -0.04, "RPBE": -0.07}], "agreement": {"margin": 0.05, "all methods": {"on_each_member's_sign": {"agree": 0, "disagree": 0, "too_close_to_tell": 3}, "on_each_pair's_order": {"agree": 2, "disagree": 0, "too_close_to_tell": 1}}, "PBEsol against r²SCAN": {"on_each_member's_sign": {"agree": 0, "disagree": 0, "too_close_to_tell": 3}, "on_each_pair's_order": {"agree": 2, "disagree": 0, "too_close_to_tell": 1}, "mean_difference": 0.04, "mean_absolute_difference_as_percent_of_the_mean_size": 61.5, "mean_absolute_difference_in_changes_between_members_as_percent_of_their_mean_size": 66.7}, "RPBE against r²SCAN": {"on_each_member's_sign": {"agree": 1, "disagree": 0, "too_close_to_tell": 2}, "on_each_pair's_order": {"agree": 2, "disagree": 0, "too_close_to_tell": 1}, "mean_difference": 0.0233, "mean_absolute_difference_as_percent_of_the_mean_size": 57.7, "mean_absolute_difference_in_changes_between_members_as_percent_of_their_mean_size": 62.5}}}]}